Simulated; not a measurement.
{"film": "amorphous Ga–Zn oxide (Ga:Zn = 1:2)", "defect": "one added O", "series": "Added O atoms in amorphous Ga–Zn oxide (Ga:Zn = 1:2), from site to site", "method": "Plane-wave PAW DFT in our DFT code, at the one k-point (¼, ¼, ¼) and at the film's own fixed lattice. r²SCAN found the structures, with the middle of a smooth cutoff at 330 eV in the searches and then at 540 eV. HSE06, DD-PBE0 and HISS are single points at those structures, at 510 eV. DD-PBE0 has 1/ε∞ = 0.302 of exact exchange, by the film's calculated ε∞, and HISS is a double range-separated hybrid. An even number of electrons was relaxed without spin, and then tested for a lower magnetic state in r²SCAN, but in the hybrids only at a peroxide's saddles with a narrow gap. \"HSE06, relaxed\" is no single point, but has each structure converged again in HSE06. At each charge DFT relaxed starting structures about the site. Where a first round of those gave a form of the wanted sort, with an even number of electrons, a learned potential proposed more. The lowest form of that sort was taken, which needn't be the lowest in the cell. Where hops were searched, it then settled, step by step, into any lower minimum that it reaches with its charge kept, either over less than 0.2 eV or, if that minimum is no hop away, by a way no higher than its lowest hop. The film wasn't annealed about it. At −2 the added O is an oxide ion like the rest, and is taken to be the one that is left over when all O are matched to the perfect film's sites by the least movement. At 0 two O are bonded, as a peroxide. The first starts lay within about 3.5 Å of the chosen O, and were followed wherever they relaxed to. The charge −1, which has one hole within 4.2 Å of the added O, was searched from their forms. A single hole counts as trapped if two atoms have at least 0.45 of its spin in r²SCAN, by Hirshfeld's moments. r²SCAN tends to spread a hole, and to distort the film too little about it. It may find none where a hybrid would, and the hybrids' single points may bind one too weakly. That, or a missed form, would make the correlation energy U too low. So a hole was also relaxed in HSE06 directly, with the metals pushed back from one O near the defect, and the spin set there. It began from r²SCAN's lowest minimum, or from the form with no hole, and r²SCAN's starts may include its result. In \"HSE06, relaxed\", levels and comparisons between sites take the lower of the two forms, unless that hole went over 4.2 Å away. Where it's over 0.1 eV the lower, those comparisons leave out the other methods' values that involve this charge, as a film's means always do. They leave out those values in every method where HSE06's hole didn't stay at the defect, and r²SCAN's lies over 0.2 eV above one that spread or went elsewhere. A hop moves the defect by over 1.5 Å, or changes which anions are bonded to each other. It keeps its charge all the way, and in r²SCAN has a barrier back of at least 0.15 eV. Ways on which the charge leaves for a band weren't aimed at, and don't count. An oxide ion often moves by pushing on the next, so any O within 3 Å of it may make that move. But where the spare's own place moves no more than 1.5 Å, it's called a rearrangement, and isn't ranked among the ion's hops. A peroxide's paths were searched without spin, so a lower one on which its two holes part would be missed. A hop's barrier is r²SCAN's highest saddle over the start, with no zero-point energy or correction for images. Where it has several, those within 0.1 eV of that one were tested too, and some lower ones, as where its prefactor is large. So was every saddle at which a peroxide's bond is over 1.6 Å long, or shared with a third O, as the hybrids raise those. Its rate adds the waiting time over any of them that lengthens the wait by a quarter or more in some method. An untested one may still be the slowest. A rate is along that one way, and counts no time in any minimum but the start. A hop's end may fall further. A single hop may be undone, so these aren't the activation energies of diffusion. Climbing-image nudged elastic bands (NEBs) ran towards the likeliest neighbouring minima. A saddle was sought at each hump, and any that converged was relaxed down both sides, until saddles, or NEBs with no hump, joined the two ends, or a few rounds had run. The lowest hops found are given, with each sort of end in turn. Rates are from harmonic transition-state theory with quantum modes and no thermal expansion, times Skodje and Truhlar's tunnelling factor for a parabolic barrier. A prefactor is one saddle's rate divided by exp(−barrier/kT), so it includes the zero-point energy, which the barrier leaves out. Every method's rate has r²SCAN's prefactor, in which any other mode within 15 cm⁻¹ of zero counts as 15. The modes are the whole cell's, at the lower cutoff. Structures and charges are r²SCAN's. A way that was still unjoined after a few rounds of NEBs was dropped, unless those put it under every joined hop, in which case more were run. In, Ga and Zn count as bonded to O, F or N within 2.65, 2.35 and 2.5 Å, and to Cl within 0.35 more. Two anions are bonded within 2.1 Å, or 2.3 with Cl. A metal's count of O leaves out an added O₂. Its bond to O is broken or made if it passes that length by 0.15 Å on both sides.", "film's_making": "The film is modelled by 7 cubic, periodic and stoichiometric cells of 156 atoms, with no surface and no hydrogen of their own. A learned potential cooled each from a melt, at 30 K/ps from 1,900 to 700 K, at no pressure. Most compositions were cooled more slowly, but those like this one then tend to crystallise. 1 more of this film's cells was dropped for beginning to crystallise. r²SCAN relaxed the cells to zero pressure, though a cube keeps a shear stress of about 1 GPa, and aged them: it put a vacancy (neutral, and +2) or a proton at each O, or a hydride beside each metal atom, relaxed, undid that and relaxed again, and kept any form that was over 0.04 eV lower with no O–O or metal–metal bond. A wider search can still find lower ones. A sputtered or ALD film isn't made so, and its structure may differ.", "known_errors": "At 14 sites of seven such defects in two compositions, r²SCAN's search was repeated with about twice the starts and paths. Two, of F and Cl in an O's place, found lower starts and hadn't ended. Of the others' 14 lowest barriers, eight stayed within 0.05 eV, and six fell, by 3 to 23%, so a lower hop is often missed. Converged again in cells four times as large, in r²SCAN at the lower cutoff, 13 barriers moved by 0.06 eV (root mean square; 4% of their mean), and one of them by about 20%. Another, which moves 26 atoms, didn't converge there. At the same structures, 94 r²SCAN barriers, none of them O₂'s, differed in VASP by 0.05 eV (root mean square; 4% of their mean), and the oxide ion's by 9%. Against the RPA at the same structures, 131 barriers of F, Cl, N₂ and the oxide ion differed by 8% in r²SCAN, 4% in HSE06, 5% in DD-PBE0 and 14% in HISS (root mean squares, over their mean of 1.3 eV). But 31 of a peroxide were on average 5% under the RPA's in r²SCAN, and 28% over it in HSE06, 33% in DD-PBE0 and 55% in HISS. These defects' prefactors weren't tested, and nor was the harmonic approximation.", "lab_check": "We know of no measured barrier or rate that is surely this defect's, so these values are unchecked.", "cell": {"atoms": "Ga24 Zn48 O84", "side_Å": 12.56, "film's_density_g/cm³": 5.14}, "site": "cell 4, site 120, an O that was chosen at random, apart from its cell's others", "charges": [{"charge": "−2", "start": {"it_is": "an oxide ion", "its_anions": [{"atom": "O", "its_metals_(and_how_many_O_each_has)": "Zn at 1.94 Å (4 O), Ga at 1.94 Å (5 O), Zn at 1.98 Å (4 O), Zn at 2.27 Å (4 O)", "Bader_charge_e": -1.29}]}, "other_charges'_lowest_forms,_with_electrons_at_the_conduction_edge": {"0": {"away_Å": 8.9, "over_this_start,_with_that_move_but_no_barrier_eV": {"r²SCAN": 2.62, "HSE06": 3.03, "DD-PBE0": 4.03, "HISS": 3.79, "HSE06, relaxed": 3.04}}, "−1": {"away_Å": 3.3, "over_this_start,_with_that_move_but_no_barrier_eV": {"r²SCAN": 1.42, "HSE06": 1.85, "DD-PBE0": 2.38, "HISS": 2.32, "HSE06, relaxed": 1.85}}}, "search": "85 relaxations at neighbouring places, 40 NEBs and 42 saddles, some of which may be the same", "hops": [{"hop": "the spare oxide ion moves on", "the_spare's_place_moves,_whichever_O_takes_it,_by_Å": 3.49, "saddles_on_the_way": 2, "film's_change": {"furthest_move": "O by 1.85 Å", "move_over_0.5_Å": "6 O and 8 Zn", "bonds_broken": "1 Ga–O and 6 Zn–O", "bonds_made": "8 Zn–O"}, "saddle": {"its_unstable_mode_moves_most": "O", "moving_O's_metals": "Zn at 1.94 Å (4 O), Zn at 2.03 Å (5 O), Zn at 2.12 Å (5 O), Zn at 2.27 Å (4 O), Zn at 2.46 Å (5 O)", "atoms_within_3.5_Å_of_the_moving_O_xyz": "O 0.00 0.00 0.00; Zn -1.89 -0.05 0.46; Zn 1.24 -0.66 1.46; Zn 1.69 1.10 -0.67; Zn -0.80 1.08 -1.83; Zn -0.60 -1.89 -1.45; O -2.00 -0.38 -1.52; O 2.76 -0.46 -0.09; O 0.40 0.76 2.74; O 0.83 2.78 -0.03; O 0.64 -2.55 1.27; Zn 0.14 2.36 1.72; O 1.08 1.14 -2.51; O -2.21 -1.73 1.55; O 1.40 -2.36 -1.92", "imaginary_wavenumber_cm⁻¹": 74}, "end": {"it_is": "an oxide ion", "its_anions": [{"atom": "O", "its_metals_(and_how_many_O_each_has)": "Zn at 1.95 Å (4 O), Zn at 2.08 Å (5 O), Zn at 2.09 Å (4 O), Zn at 2.15 Å (5 O), Zn at 2.22 Å (4 O)", "Bader_charge_e": -1.3}]}, "end_over_the_start_eV": {"r²SCAN": 0.49, "HSE06": 0.46, "DD-PBE0": 0.4, "HISS": 0.28, "HSE06, relaxed": 0.46}, "barrier_eV": {"r²SCAN": 0.72, "HSE06": 0.71, "DD-PBE0": 0.66, "HISS": 0.61, "HSE06, relaxed": 0.71}, "barrier's_range_across_methods": {"eV": 0.11, "percent_of_their_mean": 16}, "zero-point_change_eV": 0.03, "rates": {"100 °C": {"prefactor_THz": 12.0, "log10_of_the_rate_per_second": {"r²SCAN": 3.4, "HSE06": 3.5, "DD-PBE0": 4.1, "HISS": 4.9, "HSE06, relaxed": 3.5}, "range_in_decades": 1.5}, "250 °C": {"prefactor_THz": 16.0, "log10_of_the_rate_per_second": {"r²SCAN": 6.3, "HSE06": 6.4, "DD-PBE0": 6.8, "HISS": 7.4, "HSE06, relaxed": 6.4}, "range_in_decades": 1.1}, "400 °C": {"prefactor_THz": 18.0, "log10_of_the_rate_per_second": {"r²SCAN": 7.9, "HSE06": 8.0, "DD-PBE0": 8.3, "HISS": 8.7, "HSE06, relaxed": 8.0}, "range_in_decades": 0.8}}, "notes": ["Much of the cell rearranges on the way, so its barrier and prefactor may depend strongly on the cell's size."]}, {"hop": "the spare oxide ion moves on", "the_spare's_place_moves,_whichever_O_takes_it,_by_Å": 1.77, "saddles_on_the_way": 1, "film's_change": {"furthest_move": "O by 1.77 Å", "move_over_0.5_Å": "4 O and 3 Zn", "bonds_broken": "4 Zn–O", "bonds_made": "1 Ga–O and 6 Zn–O"}, "saddle": {"its_unstable_mode_moves_most": "O", "moving_O's_metals": "Zn at 1.84 Å (4 O), Ga at 1.87 Å (5 O)", "atoms_within_3.5_Å_of_the_moving_O_xyz": "O 0.00 0.00 0.00; Zn 1.77 -0.07 0.51; Ga -1.43 0.40 1.12; Zn -0.97 -2.29 0.51; O -2.49 0.54 -0.48; Ga -1.48 1.64 -1.62; O -1.38 -1.25 2.01; O -0.80 1.92 2.09; O 2.04 2.02 0.75; O -0.64 -2.66 -1.28; Zn 0.26 3.03 0.93; O -0.60 3.11 -0.82; O 1.98 -1.60 2.06; O -0.77 0.93 -3.17", "imaginary_wavenumber_cm⁻¹": 90}, "end": {"it_is": "an oxide ion", "its_anions": [{"atom": "O", "its_metals_(and_how_many_O_each_has)": "Ga at 1.91 Å (5 O), Zn at 1.92 Å (4 O), Ga at 2.02 Å (5 O)", "Bader_charge_e": -1.3}]}, "end_over_the_start_eV": {"r²SCAN": 0.74, "HSE06": 0.68, "DD-PBE0": 0.72, "HISS": 0.82, "HSE06, relaxed": 0.68}, "barrier_eV": {"r²SCAN": 0.97, "HSE06": 0.94, "DD-PBE0": 0.98, "HISS": 1.06, "HSE06, relaxed": 0.94}, "barrier's_range_across_methods": {"eV": 0.12, "percent_of_their_mean": 12}, "zero-point_change_eV": -0.03, "rates": {"100 °C": {"prefactor_THz": 32.0, "log10_of_the_rate_per_second": {"r²SCAN": 0.4, "HSE06": 0.8, "DD-PBE0": 0.2, "HISS": -0.8, "HSE06, relaxed": 0.8}, "range_in_decades": 1.6}, "250 °C": {"prefactor_THz": 30.0, "log10_of_the_rate_per_second": {"r²SCAN": 4.2, "HSE06": 4.4, "DD-PBE0": 4.0, "HISS": 3.3, "HSE06, relaxed": 4.4}, "range_in_decades": 1.2}, "400 °C": {"prefactor_THz": 29.0, "log10_of_the_rate_per_second": {"r²SCAN": 6.2, "HSE06": 6.4, "DD-PBE0": 6.1, "HISS": 5.5, "HSE06, relaxed": 6.4}, "range_in_decades": 0.9}}}], "barriers_of_the_other_hops_that_were_found,_in_r²SCAN_at_the_lower_cutoff_eV": [1.2, 1.5, 1.52, 1.55, 1.77, 1.8, 2.17], "notes": ["While its hops were searched, it settled 0.30 eV under the first search's lowest form, in r²SCAN, and they start from there."]}, {"charge": "0", "start": {"it_is": "a peroxide ion", "bonds": ["O–O at 1.498 Å"], "its_anions": [{"atom": "O", "its_metals_(and_how_many_O_each_has)": "Ga at 1.89 Å (4 O), Zn at 1.98 Å (4 O)", "Bader_charge_e": -0.74}, {"atom": "O", "its_metals_(and_how_many_O_each_has)": "Zn at 1.96 Å (4 O), Zn at 1.98 Å (4 O)", "Bader_charge_e": -0.67}]}, "other_charges'_lowest_forms,_with_electrons_at_the_conduction_edge": {"−1": {"away_Å": 6.8, "over_this_start,_with_that_move_but_no_barrier_eV": {"r²SCAN": -1.2, "HSE06": -1.18, "DD-PBE0": -1.65, "HISS": -1.48, "HSE06, relaxed": -1.19}}, "−2": {"away_Å": 8.9, "over_this_start,_with_that_move_but_no_barrier_eV": {"r²SCAN": -2.62, "HSE06": -3.03, "DD-PBE0": -4.03, "HISS": -3.79, "HSE06, relaxed": -3.04}}}, "search": "36 relaxations at neighbouring places, 18 NEBs and 22 saddles, some of which may be the same", "hops": [{"hop": "the O–O bond passes to another pair of O", "saddles_on_the_way": 1, "film's_change": {"furthest_move": "O by 1.49 Å", "move_over_0.5_Å": "2 O, 1 Ga and 1 Zn", "bonds_broken": "2 Zn–O", "bonds_made": "1 Ga–O and 1 Zn–O"}, "saddle": {"its_unstable_mode_moves_most": "O", "bonds": ["O–O at 1.977 Å", "O–O at 1.958 Å"], "its_anions": [{"atom": "O", "its_metals_(and_how_many_O_each_has)": "Ga at 1.87 Å (5 O), Zn at 2.01 Å (5 O), Zn at 2.46 Å (5 O)", "Bader_charge_e": -0.75}, {"atom": "O", "its_metals_(and_how_many_O_each_has)": "Zn at 1.92 Å (4 O), Zn at 1.92 Å (5 O), Zn at 1.96 Å (4 O)", "Bader_charge_e": -1.01}, {"atom": "O", "its_metals_(and_how_many_O_each_has)": "Zn at 1.94 Å (4 O), Zn at 1.98 Å (4 O), Zn at 2.31 Å (5 O), Ga at 2.35 Å (5 O)", "Bader_charge_e": -1.0}], "moving_O's_metals": "Ga at 1.87 Å (5 O), Zn at 2.01 Å (5 O), Zn at 2.46 Å (5 O)", "atoms_within_3.5_Å_of_the_moving_O_xyz": "O 0.00 0.00 0.00; Ga 1.32 -0.91 -0.96; O -0.15 0.70 -1.82; O 0.48 -0.57 1.83; Zn 0.49 1.95 0.02; Zn -0.45 -2.12 1.17; Zn -2.32 0.92 0.96; O 1.17 -2.58 -0.02; O -1.41 2.46 0.14; O 2.86 -0.15 -0.30; Zn -1.86 1.58 -1.62; O -1.49 -2.53 -0.48; Zn -0.30 0.87 2.91; O -2.98 0.17 -0.68; Zn 2.39 -0.70 1.80; O 0.80 2.28 1.93; O 1.05 -1.68 -2.61; Ga -2.75 -1.50 -1.36; Zn -0.39 -0.45 -3.41", "imaginary_wavenumber_cm⁻¹": 253}, "end": {"it_is": "a peroxide ion", "bonds": ["O–O at 1.508 Å"], "its_anions": [{"atom": "O", "its_metals_(and_how_many_O_each_has)": "Zn at 1.98 Å (4 O), Zn at 2.06 Å (4 O), Zn at 2.07 Å (5 O)", "Bader_charge_e": -0.71}, {"atom": "O", "its_metals_(and_how_many_O_each_has)": "Ga at 2.01 Å (5 O), Zn at 2.15 Å (5 O), Zn at 2.25 Å (5 O), Zn at 2.49 Å (5 O)", "Bader_charge_e": -0.74}]}, "end_over_the_start_eV": {"r²SCAN": 0.08, "HSE06": 0.16, "DD-PBE0": 0.18, "HISS": 0.26, "HSE06, relaxed": 0.16}, "barrier_eV": {"r²SCAN": 0.79, "HSE06": 1.29, "DD-PBE0": 1.43, "HISS": 1.69, "HSE06, relaxed": 1.28}, "barrier's_range_across_methods": {"eV": 0.9, "percent_of_their_mean": 69}, "zero-point_change_eV": -0.05, "rates": {"100 °C": {"prefactor_THz": 14.0, "log10_of_the_rate_per_second": {"r²SCAN": 2.4, "HSE06": -4.2, "DD-PBE0": -6.2, "HISS": -9.7, "HSE06, relaxed": -4.1}, "range_in_decades": 12.1}, "250 °C": {"prefactor_THz": 11.0, "log10_of_the_rate_per_second": {"r²SCAN": 5.4, "HSE06": 0.6, "DD-PBE0": -0.8, "HISS": -3.2, "HSE06, relaxed": 0.8}, "range_in_decades": 8.6}, "400 °C": {"prefactor_THz": 9.7, "log10_of_the_rate_per_second": {"r²SCAN": 7.1, "HSE06": 3.4, "DD-PBE0": 2.3, "HISS": 0.4, "HSE06, relaxed": 3.4}, "range_in_decades": 6.7}}}], "barriers_of_the_other_hops_that_were_found,_in_r²SCAN_at_the_lower_cutoff_eV": [1.16, 1.44, 1.65, 1.77], "notes": ["In r²SCAN, HSE06, DD-PBE0, HISS and relaxed HSE06, another charge's lowest form lies under the top of every hop that was found, so it may sooner change its charge in a film that has free electrons. Doing so in place may take more."]}], "note_on_the_runs": "A run of rough relaxations has up to four, with the time of all and the steps of the longest.", "run_times": ["rough r²SCAN relaxations of a search, in our DFT code, 33 runs (157 atoms): 202 to 1,469 s each on 4 vCPUs (AMD EPYC, Intel Xeon).", "rough r²SCAN bands, with their saddles and descents, in our DFT code, 58 runs (157 atoms): 173 to 7,541 s each on 4 vCPUs (AMD EPYC, Intel Xeon).", "r²SCAN saddle search and single point, in our DFT code, 3 runs (157 atoms): 175 to 337 s each on 8 vCPUs (AMD EPYC, Intel Xeon).", "single points in HSE06, DD-PBE0, HISS, with the search for lower states, in our DFT code, 6 runs (157 atoms): 36 to 58 s each on one H100.", "HSE06 saddle search and single point, in our DFT code, 3 runs (157 atoms): 20 to 26 s each on one H100.", "r²SCAN relaxation and single point, in our DFT code, 3 runs (157 atoms): 125 to 478 s each on 8 vCPUs (AMD EPYC, Intel Xeon).", "HSE06 relaxation and single point, in our DFT code, 3 runs (157 atoms): 19 to 20 s each on one H100.", "the whole cell's rough r²SCAN force constants, by finite differences, in our DFT code, 5 runs (157 atoms): 148 to 168 s each on one H100."]}